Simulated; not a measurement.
{"property": "how strain changes a point defect's energies", "host": "α-quartz", "formula": "SiO2", "defect": "Hg on a site of Si", "symbol": "Hg_Si", "method": "Plane-wave PAW DFT, in a supercell of 144 sites with one k-point away from Γ, Gaussian smearing of 0.01 eV and no symmetry, at 0 K and without vibrations, dispersion or spin–orbit coupling. Each charge starts from its own lowest site, structure and spin, which a search of many sites, rebonded shapes and random moves had found in r²SCAN and HSE06, without strain. HSE06 relaxed the atoms to 0.005 eV/Å without strain, and to 0.01 at each strain of the series. DD-r²SCAN, r²SCAN and HSEsol each moved the atoms again, without strain. Each method has its own lattice and elastic constants, and its cutoff's middle is 510 eV in HSE06, 570 eV in DD-r²SCAN, 570 eV in r²SCAN and 570 eV in HSEsol. DD-r²SCAN is a dielectric-dependent global hybrid on r²SCAN, whose 41.7% of exact exchange is the inverse of r²SCAN's optical permittivity. G₀W₀ gives only the slope of the host's gap, on r²SCAN's orbitals and lattice and among 4×4×2 k-points, and warned that its gap or screening isn't converged. Each relaxed cell was searched for lower electronic states, with an open shell's net spin held. A strained one starts from the unstrained structure and magnetic order, so another form may come lower under strain. Dipoles come from the stress less the perfect supercell's, averaged over the defect's own symmetry. Charged formation energies have Kumagai and Oba's correction, with r²SCAN's static permittivity and its slope in the strain. Their dipoles take the band edge's own slope, in place of the program's estimated offset.", "known_error": "Against measurements, and as a share of their mean size, HSE06 missed the volumes of 12 dopants in Si, Ge, GaAs and diamond by 20% on average, the pressure shifts of 16 levels in Si, Ge, GaAs and InP by 19%, and the traceless dipoles of 6 defects in Si and diamond by 26%, with every clear sign right. Most of those levels' shifts are largely the band's own. No other host was checked, and so no oxide or nitride.", "definitions": "Strain and stress are positive in tension. The conventional cell's a lies along x and its b in the plane of x and y, and tensors are listed as xx, yy, zz, yz, xz and xy. The elastic dipole is minus the formation energy's slope in the strain, with the atoms' chemical potentials fixed. The relaxation volume is that energy's slope in the pressure, where 1 Å³ is 6.24 meV/GPa. It's the crystal's change of volume at a fixed number of sites. An atom's listed neighbours are only its nearest, and may leave out bonds that are over about a tenth longer. A charged defect's values depend on where its electrons go, and have the Fermi level tied to the valence band's top unless they name the conduction band. Where a strain splits either edge, dipoles and slopes take its mean, while the series takes the highest valence state and the lowest conduction one. Under biaxial strain the crystal is a film on the named plane with a free face, and under uniaxial stress a bar along the named direction with free sides, both by linear elasticity. Slopes are for the printed orientation under each equivalent plane or direction. The series takes at each sign the one that lowers the energy most, as if the defect could turn. Each charge is oriented and turned by itself, so the difference of two charges' printed slopes needn't be a level's. The values hold only for the printed form and its copies under the host's symmetry. Any form on an unlike site or along an unlike bond wasn't strained, though it can lie close in energy and have slopes of the other sign.", "notes": ["In this host relaxation volumes, and the slopes that follow from them, can depend on the supercell's size. In r²SCAN a larger supercell changed 5 of 14 tested states' relaxation volumes in this host by 12 to 26%.", "A charged state's volume from the pressure series' energies is rough in this host. A level that involves a strongly relaxed state can depend on the cell. ", "At the charge 0: The search had doubts of its own about this state, such as a rearranged host or a poor fit to a point charge.", "By the search it can also take the charge +1, at which it wasn't strained.", "All the methods share a supercell and k-point that needn't have the host's symmetry. Where an unpaired electron has nearly equal orbitals to choose from, that can pick one or turn the dipole.", "In HSE06 even the far atoms around the charge 0 moved by a mean 0.16 Å, so its dipole probably depends on the supercell.", "The series has no value for the charge 0 at a biaxial strain of +2%, since the whole supercell distorted, so the strained host may not be stable around it.", "DD-r²SCAN has no value for the charge -1, since its spin was shared out differently.", "At a biaxial strain of +1% in HSE06, the charge -2 may have changed its form, as an atom moved 0.32 Å.", "At a biaxial strain of +2% in HSE06, the charge -2 may have changed its form, as an atom moved 0.57 Å."], "host_crystal": {"space_group": "P3_221", "a_b_c_Å": {"HSE06": [4.982, 4.982, 5.467], "DD-r²SCAN": [4.904, 4.904, 5.392], "r²SCAN": [4.919, 4.919, 5.416], "HSEsol": [4.932, 4.932, 5.418]}, "volume_per_atom_Å3": {"HSE06": 13.06, "DD-r²SCAN": 12.48, "r²SCAN": 12.61, "HSEsol": 12.68}, "bulk_modulus_GPa": {"HSE06": 32, "DD-r²SCAN": 36, "r²SCAN": 38, "HSEsol": 31}, "elastic_constants_in_HSE06_GPa": {"C11": 87, "C12": -3, "C13": 7, "C14": 20, "C24": -20, "C33": 94, "C44": 55, "C56": 20, "C66": 45}, "band_gap_eV": {"HSE06": 7.7, "DD-r²SCAN": 10.63, "r²SCAN": 6.61, "HSEsol": 7.73}, "gap_under_pressure_meV_per_GPa": {"HSE06": 105.0, "DD-r²SCAN": 129.0, "r²SCAN": 93.1, "HSEsol": 104.0, "G₀W₀": 77.2}, "dipole_to_add_per_unit_charge_for_the_conduction_band_in_HSE06_eV": [3.5, 3.5, 3.0, 0.0, 0.0, 0.0]}, "states": [{"charge": 0, "net_spin_μB": 0, "structure_in_HSE06": {"point_group_within_0.1_Å": "1", "in_words": "One Hg lies between the sites, with 2 O at 1.95 to 1.97 Å. One O lies between the sites, with 1 Si at 1.60 Å and 1 Hg at 1.95 Å. One O lies between the sites, with 1 O at 1.45 Å and 1 Si at 1.69 Å. A site of O, which in the perfect crystal has 2 neighbours at a mean 1.61 Å, is empty, with 1 Si at 2.02 Å from its middle. A site of O, which in the perfect crystal has 2 neighbours at a mean 1.61 Å, is empty, with 1 Si at 1.74 Å from its middle. A site of Si, which in the perfect crystal has 4 neighbours at a mean 1.61 Å, is empty, with 1 O at 2.09 Å from its middle. In all, the count of empty sites is 4, and that of guests and atoms off their own sites 4. The host's other largest moves are O by 0.70 Å, O by 0.60 Å, O by 0.55 Å and O by 0.51 Å.", "nearest_atoms_Å": ["O -0.63 1.60 -0.98", "O 0.46 -1.45 0.05", "Hg -1.07 0.53 0.58", "O 1.45 -0.46 0.43", "Si -1.91 2.14 -1.77", "Si 0.96 -2.39 -1.27", "O -1.55 -0.66 2.07", "O 2.22 0.80 2.85", "O -1.28 2.98 -2.98", "O 2.01 -3.39 -0.62"]}, "Bader_charges_and_volumes_in_HSE06": "Hg +1.08 e and 23.5 Å³; O -1.35 e and 17.9 Å³; O -0.82 e and 14.1 Å³; the perfect host's O -1.68 e and 18.2 Å³; the perfect host's Si +3.35 e and 2.7 Å³", "elastic_dipole_eV": {"HSE06": [10.2, 12.0, 2.8, -8.7, -4.0, -7.9], "DD-r²SCAN": [8.7, 14.3, 4.0, -10.4, -5.5, -9.6], "r²SCAN": [8.3, 14.2, 4.5, -10.1, -5.5, -9.1], "HSEsol": [8.1, 12.6, 3.0, -9.4, -4.9, -8.7]}, "relaxation_volume_Å3": {"HSE06": 43.6, "DD-r²SCAN": 41.7, "r²SCAN": 39.5, "HSEsol": 42.8}, "slopes_of_the_formation_energy": {"meV_per_%_of_biaxial_strain": {"(0 0 1)": {"HSE06": -217, "DD-r²SCAN": -223, "r²SCAN": -215, "HSEsol": -204}}, "meV_per_%_of_strain_under_uniaxial_stress": {"[1 0 0]": {"HSE06": -127, "DD-r²SCAN": -107, "r²SCAN": -91, "HSEsol": -104}, "[1 1 0]": {"HSE06": -34, "DD-r²SCAN": -14, "r²SCAN": -14, "HSEsol": -17}, "[0 1 0]": {"HSE06": -150, "DD-r²SCAN": -165, "r²SCAN": -164, "HSEsol": -150}}}}, {"charge": -1, "net_spin_μB": 1, "structure_in_HSE06": {"point_group_within_0.04_Å": "2", "in_words": "One Hg has 2 O at 1.97 Å and 2 O at 2.19 Å, and lies 0.56 Å from a site of Si, which in the perfect crystal has 4 neighbours at a mean 1.61 Å. One O lies between the sites, with 1 Si at 1.59 Å and 1 Hg at 1.97 Å. A second has the same distances. A site of O, which in the perfect crystal has 2 neighbours at a mean 1.61 Å, is empty, with 1 Hg at 1.36 Å and 1 Si at 1.89 Å from its middle. A second has the same distances. The host's other largest moves are O by 0.53 Å, O by 0.53 Å, O by 0.45 Å and O by 0.45 Å. The largest moments, in μB, are 0.24 on Hg, 0.22 on O, 0.22 on O and 0.11 on O.", "nearest_atoms_Å": ["Hg -0.15 0.26 0.00", "O -1.61 -0.99 0.44", "O 1.67 0.90 -0.44", "Si -2.14 -1.50 1.85", "Si 2.36 1.10 -1.85", "O -1.35 1.22 -1.55", "O -0.38 1.78 1.55", "O -3.08 -2.75 1.42", "O 3.92 1.30 -1.42"]}, "Bader_charges_and_volumes_in_HSE06": "Hg +1.35 e and 20.1 Å³; O -1.36 e and 16.1 Å³; O -1.36 e and 16.1 Å³", "elastic_dipole_eV": {"HSE06": [7.4, 3.7, 2.3, 1.6, 2.8, 3.2], "r²SCAN": [7.8, 5.1, 2.4, 0.8, 1.5, 2.3], "HSEsol": [6.8, 3.8, 2.4, 1.4, 2.4, 2.6]}, "relaxation_volume_Å3": {"HSE06": 23.3, "r²SCAN": 22.4, "HSEsol": 23.1}, "relaxation_volume_with_the_Fermi_level_at_the_conduction_band_Å3": {"HSE06": 6.5, "r²SCAN": 7.5, "HSEsol": 6.4}, "slopes_of_the_formation_energy": {"meV_per_%_of_biaxial_strain": {"(0 0 1)": {"HSE06": -108, "r²SCAN": -123, "HSEsol": -103}}, "meV_per_%_of_strain_under_uniaxial_stress": {"[1 0 0], [1 1 0]": {"HSE06": -65, "r²SCAN": -64, "HSEsol": -57}, "[0 1 0]": {"HSE06": -25, "r²SCAN": -26, "HSEsol": -24}}}}, {"charge": -2, "net_spin_μB": 0, "structure_in_HSE06": {"point_group_within_0.1_Å": "1", "in_words": "One Hg has 4 O at 2.12 to 2.21 Å, and lies 0.26 Å from a site of Si, which in the perfect crystal has 4 neighbours at a mean 1.61 Å. One O lies between the sites, with 1 Si at 1.56 Å and 1 Hg at 2.13 Å. A site of O, which in the perfect crystal has 2 neighbours at a mean 1.61 Å, is empty, with 1 Hg at 1.48 Å and 1 Si at 1.81 Å from its middle. The host's other largest moves are O by 0.71 Å, O by 0.61 Å, O by 0.54 Å and O by 0.50 Å.", "nearest_atoms_Å": ["O -0.09 0.88 -0.34", "Hg 0.23 -1.00 0.62", "Si -1.21 1.07 -1.40", "O -0.88 -2.08 2.06", "O 2.34 -0.64 1.04", "O 0.22 -2.45 -1.05", "O -0.60 1.69 -2.78", "O -3.17 -2.65 3.11"]}, "Bader_charges_and_volumes_in_HSE06": "Hg +1.15 e and 20.9 Å³; O -1.50 e and 18.2 Å³", "elastic_dipole_eV": {"HSE06": [8.3, 3.3, 3.7, 0.1, -1.5, -3.9], "DD-r²SCAN": [8.7, 3.4, 3.7, 0.2, -1.9, -4.3], "r²SCAN": [8.1, 3.7, 4.4, -0.6, -1.9, -3.4], "HSEsol": [7.3, 2.9, 2.7, 0.2, -2.0, -3.7]}, "relaxation_volume_Å3": {"HSE06": 26.0, "DD-r²SCAN": 24.1, "r²SCAN": 23.1, "HSEsol": 22.9}, "relaxation_volume_with_the_Fermi_level_at_the_conduction_band_Å3": {"HSE06": -7.6, "DD-r²SCAN": -17.3, "r²SCAN": -6.7, "HSEsol": -10.4}, "slopes_of_the_formation_energy": {"meV_per_%_of_biaxial_strain": {"(0 0 1)": {"HSE06": -111, "DD-r²SCAN": -115, "r²SCAN": -107, "HSEsol": -99}}, "meV_per_%_of_strain_under_uniaxial_stress": {"[1 0 0]": {"HSE06": -78, "DD-r²SCAN": -78, "r²SCAN": -72, "HSEsol": -67}, "[1 1 0]": {"HSE06": -10, "DD-r²SCAN": 1, "r²SCAN": -3, "HSEsol": -4}, "[0 1 0]": {"HSE06": -71, "DD-r²SCAN": -70, "r²SCAN": -59, "HSEsol": -61}}}}], "levels": [{"transition": "(0/-1)", "above_the_valence_band_eV": {"HSE06": 3.19, "r²SCAN": 1.75, "HSEsol": 3.18}, "growth_of_its_distance_from_the_valence_band_meV_per_GPa": {"HSE06": -127, "r²SCAN": -107, "HSEsol": -123}, "growth_of_its_distance_from_the_conduction_band_meV_per_GPa": {"HSE06": 232, "r²SCAN": 200, "HSEsol": 227}}, {"transition": "(-1/-2)", "above_the_valence_band_eV": {"HSE06": 3.77, "r²SCAN": 3.2, "HSEsol": 3.83}, "growth_of_its_distance_from_the_valence_band_meV_per_GPa": {"HSE06": 17, "r²SCAN": 4, "HSEsol": -1}, "growth_of_its_distance_from_the_conduction_band_meV_per_GPa": {"HSE06": 88, "r²SCAN": 89, "HSEsol": 105}}], "agreement_of_the_methods": "Each of the defect's volumes and slopes has 3 to 4 methods. Of the 20 that aren't close to zero, they differ on the sign of 2 (the uniaxial slope for the charge -2 on [1 1 0] and the shift of (-1/-2) from the valence band), and their range is a median 15% of the largest size. They differ on the order of the charges' volumes.", "series_in_HSE06": {"hydrostatic_pressure": {"volume_change_%": [-1.5, 0.0, 1.5], "pressure_GPa": [0.52, 0.0, -0.45], "band_gap_eV": [7.754, 7.702, 7.649], "charge_0": {"change_in_formation_energy_meV": [131, 0, -126], "mean_distance_from_Hg_to_its_2_nearest_O_Å": [1.954, 1.955, 1.955]}, "charge_-1": {"change_in_formation_energy_meV": [71, 0, -68], "mean_distance_from_Hg_to_its_4_nearest_O_Å": [2.08, 2.082, 2.083]}, "charge_-2": {"change_in_formation_energy_meV": [77, 0, -81], "mean_distance_from_Hg_to_its_4_nearest_O_Å": [2.158, 2.16, 2.163]}, "(0/-1)_above_the_valence_band_eV": [3.126, 3.186, 3.244], "(-1/-2)_above_the_valence_band_eV": [3.776, 3.77, 3.757]}, "biaxial_strain_on_(0 0 1)": {"strain_%": [-2.0, -1.0, 0.0, 1.0, 2.0], "stress_GPa": [-1.82, -0.88, 0.0, 0.78, 1.53], "volume_change_per_unit_strain": 1.85, "band_gap_eV": [7.834, 7.768, 7.702, 7.633, 7.55], "rise_of_the_valence_top_beyond_its_mean_slope_meV": [-1, -1, 0, 4, 21], "charge_0": {"change_in_formation_energy_meV": [421, 213, 0, -215, null], "mean_distance_from_Hg_to_its_2_nearest_O_Å": [1.956, 1.955, 1.955, 1.955, null]}, "charge_-1": {"change_in_formation_energy_meV": [218, 108, 0, -106, -216], "mean_distance_from_Hg_to_its_4_nearest_O_Å": [2.073, 2.077, 2.082, 2.087, 2.094]}, "charge_-2": {"change_in_formation_energy_meV": [206, 105, 0, -129, -305], "mean_distance_from_Hg_to_its_4_nearest_O_Å": [2.156, 2.158, 2.16, 2.164, 2.168]}, "(0/-1)_above_the_valence_band_eV": [2.983, 3.081, 3.186, 3.294, null], "(-1/-2)_above_the_valence_band_eV": [3.758, 3.767, 3.77, 3.748, 3.681]}, "uniaxial_stress_along_[1 0 0]_unless_another_is_named": {"strain_%": [-1.0, 0.0, 1.0], "stress_GPa": [-0.8, 0.0, 0.8], "volume_change_per_unit_strain": 0.89, "band_gap_eV": [7.733, 7.702, 7.657], "rise_of_the_valence_top_beyond_its_mean_slope_meV": [0, 0, 13], "charge_0": {"direction": ["[1 1 0]", null, "[0 1 0]"], "change_in_formation_energy_meV": [32, 0, -146], "mean_distance_from_Hg_to_its_2_nearest_O_Å": [1.955, 1.955, 1.955]}, "charge_-1": {"direction": ["[0 1 0]", null, "[1 0 0]"], "change_in_formation_energy_meV": [28, 0, -81], "mean_distance_from_Hg_to_its_4_nearest_O_Å": [2.079, 2.082, 2.084]}, "charge_-2": {"direction": ["[1 1 0]", null, "[1 0 0]"], "change_in_formation_energy_meV": [8, 0, -111], "mean_distance_from_Hg_to_its_4_nearest_O_Å": [2.16, 2.16, 2.162]}, "(0/-1)_above_the_valence_band_eV": [3.181, 3.186, 3.251], "(-1/-2)_above_the_valence_band_eV": [3.751, 3.77, 3.74]}}, "run_times": ["HSE06 relaxation and search for lower states of the perfect supercell, in the DFT code (144 atoms): 24 s on one H200.", "HSE06 relaxation and search for lower states, in the DFT code, 3 runs (144 atoms): 25 to 31 s each on one H100.", "HSE06 relaxations and searches for lower states under strain of the perfect supercell, in the DFT code, 2 runs (144 atoms): 36 to 37 s each on one H100.", "HSE06 relaxations and searches for lower states under strain of the perfect supercell, in the DFT code, 3 runs (144 atoms): 38 to 68 s each on one H200.", "HSE06 relaxations and searches for lower states under strain, in the DFT code, 3 runs (144 atoms): 145 to 234 s each on one H100.", "DD-r²SCAN relaxation and search for lower states of the perfect supercell, in the DFT code (144 atoms): 47 s on one H200.", "DD-r²SCAN relaxation and search for lower states, in the DFT code, 3 runs (144 atoms): 38 to 106 s each on one H100.", "r²SCAN relaxation and search for lower states of the perfect supercell, in the DFT code (144 atoms): 97 s on 8 vCPUs (AMD EPYC).", "r²SCAN relaxation and search for lower states, in the DFT code, 3 runs (144 atoms): 152 to 247 s each on 8 vCPUs (AMD EPYC, Intel Xeon).", "HSEsol relaxation and search for lower states of the perfect supercell, in the DFT code (144 atoms): 46 s on one H200.", "HSEsol relaxation and search for lower states, in the DFT code, 3 runs (144 atoms): 37 to 64 s each on one H100."]}